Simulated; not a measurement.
{"formula": "Y2IrGe6", "space_group": "Cmce", "property": "orbital make-up of the electronic states", "method": {"name": "r²SCAN, with Löwdin's projections of the states", "program": "our DFT code", "known_error": "In our tests on 61 crystals, our DFT code and VASP agreed within 0.05 eV on a centre and 1 point on a share nine times in ten, but another choice of orbitals often changes a share by 10 to 60% of itself, and typically moves a centre by 0.1 eV, or by 0.3 for an early metal's d and 0.7 for a metal's p."}, "notes": ["Our DFT code projects the states on free atoms' orbitals, made orthogonal by Löwdin's method, and our own script averages over energy, so counts and shares are approximate.", "A shell's centre is the mean energy of the middle 80% of its filled states, over all its element's atoms, and its marks are the means around their 10% and 90% points. Its count includes its share of the bonds, so a formally empty shell has one too.", "Energies are from the Fermi level, and states are counted down to −12 eV, or −17 for Y 4d, Ge 4s and Ge 4p. A shell may have gaps between its marks, so its centre is a mean and needn't be a level. Weight in a distant band can pull a mark far out, and the centre too.", "Densities of states are of both spins, and are converged to about 5%, except beside narrow peaks and in dips. Those at the Fermi level are averaged over about 0.1 eV, so beside a steep edge they take in its tail.", "The rest of the states lies in shells that aren't named, such as most elements' outer s, or in no orbital, as between the atoms. Most metals' empty p shells aren't projected on, so their neighbours' counts and shares take in part of that weight.", "The d shell of Y is wide enough to take in part of the neighbours' states, so its weight in the filled states and at the Fermi level can be too high.", "These states are calculated without spin–orbit coupling, which would split Ir 5d."], "structure": {"cell": {"a": 8.09, "b": 7.979, "c": 22.067}, "sites": [["Y", "16g", 0.2504, 0.1232, 0.0843], ["Ir", "8f", 0, 0.1253, 0.8608], ["Ge", "8f", 0, 0.0997, 0.3061], ["Ge", "8f", 0, 0.1205, 0.5377], ["Ge", "8f", 0, 0.127, 0.9691], ["Ge", "8f", 0, 0.1492, 0.1936], ["Ge", "16g", 0.2264, 0.1259, 0.6939]], "relaxed_in": "r²SCAN", "starting_structure": "a guess, made by putting other elements into another crystal's structure, and relaxing or resizing it with learned potentials"}, "values": {"filled_shells": {"Y 4d": {"electrons_per_atom": 2.1, "centre_eV": -2.9, "lower_mark_eV": -8.5, "upper_mark_eV": -0.6}, "Ir 5d": {"electrons_per_atom": 8.1, "centre_eV": -3.23, "lower_mark_eV": -5.5, "upper_mark_eV": -1.2}, "Ge 4s": {"electrons_per_atom": 1.4, "centre_eV": -8.87, "lower_mark_eV": -11.6, "upper_mark_eV": -4.0}, "Ge 4p": {"electrons_per_atom": 2.8, "centre_eV": -3.45, "lower_mark_eV": -8.4, "upper_mark_eV": -1.0}}, "states_at_the_fermi_level_per_eV_per_atom": 0.21, "mean_states_per_eV_per_atom_in_ranges_from_the_fermi_level": {"−1.5 to 0 eV": 0.46, "−0.3 to 0 eV": 0.19, "0 to 0.3 eV": 0.27, "0 to 1.5 eV": 0.24}, "shares_at_the_fermi_level_percent": {"Ge 4p": 40, "Y 4d": 39, "Ir 5d": 11, "Ge 4s": 5, "the rest": 5}, "states_at_the_fermi_level_per_eV_per_atom_of_its_element": {"Y 4d": 0.36, "Ir 5d": 0.21, "Ge 4s": 0.015, "Ge 4p": 0.13}}, "ground_state": {"method": "r²SCAN", "program": "our DFT code", "energy_above_hull_meV_per_atom": 0, "magnetic_order": "none"}, "notes_on_the_results": {"notes": ["Within 1.5 eV of the Fermi level the density of states, per eV and atom and averaged over about 0.1 eV, is highest (0.67) at −1.05 eV. Within 1.5 eV of the Fermi level it is lowest (0.11) at +0.50 eV."]}, "run_times": {"this_property": ["Our DFT code, r²SCAN single point with density of states (36 atoms, 108 k-points, 432-point k-mesh for the density of states): 6.1 min on 16 vCPUs (Intel Xeon)."]}}